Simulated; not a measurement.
{"formula": "Au3VTe4", "space_group": "P-43m", "property": "effective masses", "method": {"name": "r²SCAN+rVV10 without spin–orbit coupling or phonons, as the bare bands' conductivity masses, averaged over each edge's carriers at 300 K", "program": "The DFT code and BoltzTraP2 26.3.1", "known_error": "In our tests against HSE06 with spin–orbit coupling, r²SCAN's mean masses were 8% off for the electrons of 12 semiconductors and 13% off for the holes of nine, which were mostly too light."}, "notes": ["The distance to the next band is the least at one k-point, among the states within 0.1 eV of the edge.", "Spin–orbit coupling on its heavy atoms can change the masses markedly.", "Spin–orbit coupling splits a degenerate valence top, and in our tests on nine cubic crystals made the holes' density-of-states mass 1.8 times lighter.", "Coordinates of k are in the reciprocal axes of the conventional cell.", "The remaining notes are on the crystal's structure and ground state.", "Without spin–orbit coupling, a narrow gap in r²SCAN+rVV10 of a compound of Sb, Te, Hg or Tl can be too wide as well as too narrow."], "values": {"electron_mass_mₑ": 1.9, "electron_density_of_states_mass_mₑ": 5.6, "effective_density_of_conduction_states_at_300_K_per_cm3": 3.3e+20, "conduction_bottom_at": "near k = (0.5, 0.5, 0.07)", "distance_to_the_next_conduction_band_eV": 0.08, "hole_mass_mₑ": 0.44, "hole_density_of_states_mass_mₑ": 0.91, "effective_density_of_valence_states_at_300_K_per_cm3": 2.2e+19, "valence_top_at": "R", "distance_to_the_next_valence_band_eV": 0.0}, "structure": {"cell": {"a": 6.176}, "sites": [["Au", "3c", 0, 0.5, 0.5], ["V", "1b", 0.5, 0.5, 0.5], ["Te", "4e", 0.2516, 0.2516, 0.2516]], "relaxed_in": "r²SCAN+rVV10", "starting_structure": "a guess, made by putting other elements into another crystal's structure, and relaxing or resizing it with learned potentials"}, "ground_state": {"method": "r²SCAN+rVV10", "program": "dft", "energy_above_hull_meV_per_atom": 104, "magnetic_order": "none"}, "notes_on_the_results": {"notes": ["Three bands meet at the valence top, to within 5 meV."]}, "run_times": {"this_property": ["r²SCAN+rVV10 single point with band energies, 2 runs (8 atoms, 5×5×5 k-mesh): 9 s (bands at 1 k-point) and 13 s (bands at 19 k-points) on 4 vCPUs (AMD EPYC).", "r²SCAN+rVV10 single point with band energies, 5 runs (8 atoms, 5×5×5 k-mesh): from 13 s (bands at 77 k-points) to 22 s (bands at 320 k-points) on 16 vCPUs (AMD EPYC), summing to 79 s.", "BoltzTraP2, band interpolation and Boltzmann transport (8 atoms, 8 bands, 411 irreducible k-points): 10 s on 4 vCPUs (AMD EPYC).", "Together these used 23 vCPU-minutes."]}}